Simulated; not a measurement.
{"reaction": "TiI4 + HCOOH → Ti(HCOO)I3 + HI", "what": "Protolysis in the gas: the HCOO of HCOOH takes the place of I on Ti, and that leaves with its H.", "abbreviations": {"HCOO": "formate"}, "about": "One reaction of two uncharged molecules in the gas. The first is a precursor for atomic layer or chemical vapour deposition, a fragment of one or the product of its earlier exchanges, and the other a co-reactant, etchant, by-product or radical that it may meet. Such reactions run where doses overlap, and are only analogues of those on a surface. The reaction was listed by rule, so the same pair may react faster in another way, and its molecules may never have been made. Each is taken as a monomer, though some, such as BH3 and many of Al's, dimerise. Formulas show which atoms are joined, and no multiple bonds.", "method": {"program": "PySCF 2.15.1, in Gaussian basis sets with density fitting. Elements beyond Kr have scalar-relativistic core potentials, and lighter ones no relativity.", "search": "The learned potential OrbMol-v2 searched each molecule's shapes, conformers and spins. It sought the path from random guesses with the bonds half made, and by drawing the free molecules together, and followed each saddle down on both sides. Isomers of one complex are taken to interconvert freely.", "structures": "The lowest few forms of each molecule and the lowest path's saddles were relaxed in ωB97X-D3(BJ), in def2-TZVP with def2-SVP on C and H. So were that path's intermediates, and the reactants' complex and the deepest one where the potential binds them by over 34 kJ/mol, in one whole spin. That functional also gave the harmonic vibrations (by finite differences), the dipoles, the Mayer bond orders and the Hirshfeld charges, whose free atoms are spherical, spin-restricted Hartree–Fock ones.", "energies": "Single points on those structures in def2-TZVPD, with no counterpoise correction. ωB97M-V is the main method, and each molecule has the spin that is lowest in it. Open shells are unrestricted, and so is a singlet saddle, pair's complex or molecule with a partly filled d shell, where ωB97X-D3(BJ) finds that lower. Those states were tested for stability only in that functional, from which the others start. The d⁰ molecules of Cr, Ru and Os were tested too, unless a doubt says otherwise, but are taken as open shells only where all four functionals prefer that by 8 kJ/mol or more, since exact exchange favours it. Other singlet molecules are restricted and untested. r²SCAN has no exact exchange, and usually puts barriers too low. Spin–orbit coupling is left out, but for the levels of free O, OH and halogen atoms, which are from separate first-order PBE0 runs in our DFT code.", "CCSD(T)": "On restricted Hartree–Fock orbitals with a frozen core, in def2-TZVPP, plus MP2's change on going to def2-QZVPP. It isn't extrapolated to a complete basis. Transition metals' outer s and p shells, and the d shells of Ga to Br and In to I, are correlated in these valence bases with no counterpoise correction, which overbinds their saddles and complexes (by up to 26 kJ/mol, or 39%, in a few tests in MP2).", "thermal_terms": "Ideal gases at 1 bar, of rigid rotors with unscaled harmonic vibrations, each in one conformer. The entropy of modes under about 100 cm⁻¹ is damped by Grimme's formula. All the methods share these terms.", "rates": "Transition-state theory from the free reactants over each saddle, with Eckart's tunnelling. That is in series with their meeting, as hard spheres 5 Å across, and with the products' parting, by detailed balance with such a meeting (or for a single product, with its falling apart at kT/h). They're forward rates, in the limit of high pressure, with any complex in a steady state. An error of 10 kJ/mol changes one eightfold at 300 °C. The shared entropies' error can be tenfold too, and isn't in the spread."}, "known_errors": ["Against measurements on small molecules, ωB97M-V missed three of our five marks. Its reaction enthalpies are off by 7 kJ/mol on average (8%) in 27 cases with no transition metal, which passed, and by 20 (24%) in 14 with one, which missed. Its 16 rates of abstraction are off threefold on average, which passed. Its 12 other rates are off twentyfold, and their changes between like cases by 106%, which missed. The worst are its only two of transition metals: Ti(NMe2)4 with NH3 is ten million times too slow, for no known reason, and Fe(CO)4 with H2, which changes spin, 20,000 times too fast. Its 20 activation energies are off by 7 kJ/mol (42%), which missed. In that order CCSD(T), which lacks that Ti case, is off by 6%, 16%, elevenfold, eightfold and 21%. Four more cases have no calculated rate. Nearly all the rates are of silanes and germanes, and none is of Mo, W, Ru, Rh or Ir, nor of an exchange between centres, a silylation, an addition to an oxo or a transfer of O.", "In 47 random cases with a rate, most of them small, a separate search from other random starts gave one over ten times higher in 1 (2%), by 300,000 times, and over ten times lower in 2.", "DFT refines only the potential's lowest saddle for a stage, unless that fails. "], "molecules": {"TiI4": {"spin": "singlet", "reacting_bonds": ["Ti–I 2.49 Å, order 1.33"], "dipole_D": 0.0, "symmetry_number": 12}, "HCOOH": {"spin": "singlet", "reacting_bonds": ["H–O 0.97 Å, order 0.95"], "dipole_D": 1.52, "symmetry_number": 1}, "Ti(HCOO)I3": {"spin": "singlet", "reacting_bonds": ["Ti–O 2.02 Å, order 0.66; summed over that group's 2 donor atoms, 1.20"], "dipole_D": 2.22, "symmetry_number": 1}, "HI": {"spin": "singlet", "reacting_bonds": ["H–I 1.61 Å, order 0.99"], "dipole_D": 0.51, "symmetry_number": 1}}, "reaction_enthalpy_at_298_K_kJ_mol": {"ωB97M-V": 9.1, "PBE0-D3(BJ)": 23.6, "r²SCAN-D4": 12.3, "CCSD(T)": 17.5, "range": "14.5 kJ/mol, 93% of their mean size", "signs": "agree"}, "of_which_zero_point_kJ_mol": -14.3, "reaction_entropy_at_298_K_J_mol_K": 0.3, "ωB97M-V_reaction_free_energy_at_1_bar_kJ_mol": {"100 °C": 8.9, "200 °C": 8.6, "300 °C": 8.0, "400 °C": 7.3}, "paths": [{"whole_spin": "singlet", "tries": 192, "path": "The lowest found. A lower one may exist.", "stages": [{"saddle_between": "the reactants' complex and the products' complex, by descents in DFT", "imaginary_mode_cm-1": "234i", "enthalpy_over_the_free_reactants_at_298_K_kJ_mol": {"ωB97M-V": 24.7, "PBE0-D3(BJ)": 21.6, "r²SCAN-D4": 21.4, "CCSD(T)": 33.4, "range": "12.0 kJ/mol, 47% of their mean size", "signs": "agree"}, "of_which_zero_point_kJ_mol": -12.3, "entropy_at_298_K_J_mol_K": -150.2, "parting": ["Ti–I 2.97 Å, order 0.48", "H–O 1.59 Å, order 0.15"], "forming": ["Ti–O 1.85 Å, order 0.72; summed over that group's 2 donor atoms, 0.75", "H–I 1.68 Å, order 0.81"], "charge_on_the_first_reactants_atoms_e": 0.05, "structure_Å": "Ti 0.00 0.00 0.00; I 2.32 0.73 0.72; I -0.27 -1.92 1.60; I -2.75 -0.59 -0.95; I 0.66 -0.67 -2.36; O -0.86 1.56 0.51; C -1.84 2.19 1.10; H -1.56 3.19 1.49; O -2.98 1.76 1.21; H -3.15 0.51 0.25"}]}], "rates": {"°C": [100, 200, 300, 400], "log10_rate_constant_cm3_per_molecule_and_s": {"ωB97M-V": [-17.8, -16.9, -16.3, -15.8], "PBE0-D3(BJ)": [-17.3, -16.6, -16.0, -15.6], "r²SCAN-D4": [-17.3, -16.5, -16.0, -15.6], "CCSD(T)": [-19.0, -17.9, -17.1, -16.5], "range": [1.7, 1.4, 1.1, 0.9]}, "ωB97M-V_log10_chance_per_collision": [-8.3, -7.5, -6.9, -6.5], "ωB97M-V_limited_at_300_°C_by": "a saddle", "ωB97M-V_tunnelling_factor_at_the_highest_saddle": [1.0, 1.0, 1.0, 1.0]}, "notes_on_the_results": {"doubts": ["TiI4 didn't converge in PW6B95-D3(BJ)."]}, "run_times": ["search over shapes, conformers and spins, with the learned potential OrbMol-v2, 4 runs (2 to 8 atoms): 7 to 34 s each on 4 vCPUs (AMD EPYC, Intel Xeon).", "ωB97X-D3(BJ) relaxations and vibrations, and single points in four functionals, in PySCF, 2 runs (5 to 8 atoms): 1,523 to 1,541 s each on 8 vCPUs (AMD EPYC, Intel Xeon).", "ωB97X-D3(BJ) relaxations and vibrations, and single points in four functionals, in PySCF, 2 runs (2 to 5 atoms): 11 to 63 s each on 4 vCPUs (AMD EPYC).", "search for a reaction's path, with the learned potential OrbMol-v2, 2 runs (10 atoms): 180 to 354 s each on 16 vCPUs (AMD EPYC).", "ωB97X-D3(BJ) saddle search and vibrations, and single points in four functionals, in PySCF (10 atoms): 2,756 s on 16 vCPUs (AMD EPYC).", "CCSD(T) in a triple-zeta basis, and MP2 in that and a quadruple-zeta one, in PySCF, 2 runs (8 to 10 atoms): 3,363 to 5,324 s each on 32 vCPUs (AMD EPYC).", "CCSD(T) in a triple-zeta basis, and MP2 in that and a quadruple-zeta one, in PySCF (5 atoms): 2,501 s on 16 vCPUs (AMD EPYC).", "CCSD(T) in a triple-zeta basis, and MP2 in that and a quadruple-zeta one, in PySCF, 2 runs (2 to 5 atoms): 5 to 26 s each on 4 vCPUs (AMD EPYC)."]}